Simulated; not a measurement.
{"formula": "CaAg4Al8", "space_group": "I4/mmm", "property": "plasma frequency and Fermi velocity", "method": {"name": "r²SCAN", "program": "The DFT code and BoltzTraP2 26.3.1", "known_error": "In our tests on 28 metals, its plasma frequencies missed the measured ones by 13% in the median and were mostly too high, most of all in the magnets Fe and FeSn, at 1.7 and 2.6 times the measured."}, "notes": ["BoltzTraP2 interpolated the bands from 714 irreducible k-points. The sums over the Fermi surface are at 300 K, without spin–orbit coupling. The plasma frequency is Drude's, unscreened. All electrons are taken to have one mean free path λ, which isn't calculated. Correlations that make electrons heavier are left out."], "values": {"plasma_frequency_eV": 4.49, "rms_fermi_velocity_1e5_m_per_s": 7.57, "resistivity_times_mean_free_path_1e-16_ohm_m2": 20.0, "lowest_plasma_frequency_eV": 4.45, "highest_plasma_frequency_eV": 4.58, "resistivity_times_mean_free_path_along_best_axis_1e-16_ohm_m2": 19.0, "resistivity_times_mean_free_path_along_worst_axis_1e-16_ohm_m2": 20.6}, "structure": {"cell": {"a": 9.154, "c": 5.453}, "sites": [["Ca", "2a", 0, 0, 0], ["Ag", "8f", 0.25, 0.25, 0.25], ["Al", "8i", 0.3543, 0, 0], ["Al", "8j", 0.2815, 0.5, 0]], "relaxed_in": "r²SCAN", "starting_structure": "a guess, made by putting other elements into another crystal's structure, and relaxing or resizing it with learned potentials"}, "ground_state": {"method": "r²SCAN", "program": "dft", "energy_above_hull_meV_per_atom": 28, "magnetic_order": "none"}, "notes_on_the_results": {"notes": ["The plasma frequency is 4.45 eV in the ab plane and 4.58 along c, with a root mean square of 4.49. On their own k-mesh, these sums have 0.24 states per eV and atom at the Fermi level.", "The resistivity times λ is 20.6 × 10⁻¹⁶ Ω m² in the ab plane and 19.0 along c, with a harmonic mean of 20.0."]}, "run_times": {"this_property": ["r²SCAN single point with band energies (13 atoms, 180 k-points, bands at 42 k-points): 12 s on 4 vCPUs (AMD EPYC).", "r²SCAN single point with band energies, 6 runs (13 atoms, 180 k-points): from 11 s (bands at 236 k-points) to 22 s (bands at 714 k-points) on 16 vCPUs (AMD EPYC), summing to 1.8 min.", "BoltzTraP2, band interpolation and Boltzmann transport, 4 runs (13 atoms): from 8 s (7 bands, 42 irreducible k-points) to 13 s (7 bands, 714 irreducible k-points) on 4 vCPUs (AMD EPYC), summing to 44 s.", "Together these used 32 vCPU-minutes."]}}